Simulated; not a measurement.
{"formula": "Ti2Ni2SnSb", "space_group": "I-42d", "property": "Bader charges", "method": {"name": "r²SCAN, with Bader's analysis of the density", "program": "our DFT code", "known_error": "In our tests on over 100 crystals, our DFT code's and VASP's mean charges of an element differed by 0.01 e in the median, and by about 0.3 e at most, in perchlorates, where our DFT code's match a calculation with all the electrons."}, "notes": ["A Bader charge is not an oxidation state: in a salt it's usually smaller, and in an alloy it also counts how the atoms share the space.", "Our own script averages the atoms' charges, and gives any maximum of the density on a bond between two like atoms of a non-metal or metalloid to those atoms.", "Electrons between the atoms, as in an electride, count as an atom's unless the density has a maximum there.", "The values leave out spin–orbit coupling."], "values": {"mean_charges_e": {"Ti": 1.38, "Ni": -1.0, "Sn": -0.3, "Sb": -0.46}, "mean_basin_volumes_Å3": {"Ti": 11.2, "Ni": 16.1, "Sn": 23.5, "Sb": 24.9}}, "structure": {"cell": {"a": 5.903, "c": 11.816}, "sites": [["Ti", "8c", 0, 0, 0.2479], ["Ni", "8d", 0.2546, 0.25, 0.125], ["Sn", "4a", 0, 0, 0], ["Sb", "4b", 0, 0, 0.5]], "relaxed_in": "r²SCAN", "starting_structure": "a guess, made by putting other elements into another crystal's structure, and relaxing or resizing it with learned potentials"}, "ground_state": {"method": "r²SCAN", "program": "our DFT code", "energy_above_hull_meV_per_atom": 10, "magnetic_order": "none"}, "run_times": {"this_property": ["Our DFT code, r²SCAN single point with Bader charges (12 atoms, 432 k-points): 73 s on 4 vCPUs (AMD EPYC)."]}}